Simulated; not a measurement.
{"material": "F-43m InP(110) on P3m1 CuScS₂(11-20)", "family": "junctions of semiconductors and insulators", "design": {"substrate": "CuScS2", "film": "InP", "fit": 1}, "method": "One abrupt interface between two stoichiometric slabs in vacuum, at 0 K, with the film strained to the substrate. Indices are on the axes of each space group's standard setting. Each crystal was relaxed beforehand in r²SCAN+rVV10 in VASP. The learned potential PET-MAD ranked its faces and endings, and with D3 chose the arrangement, and but for magnetic metals and some other magnets set the film's thinning and inner displacements and each slab's far face, which DFT holds as they are. r²SCAN+rVV10 in our DFT code (PAW, 480 eV, dipole correction) relaxed up to 6 Å on each side of the interface, and the same atoms of each slab alone, for up to three pairs of endings. The values are those of the pair with the highest work of separation less the cost of its two cuts, which is the potential's less what the bare slabs gain in DFT. Band edges are those of the unstrained bulk crystals in HSE06, plus any spin–orbit shift from r²SCAN in VASP, lined up by the atoms' potentials in each slab's middle, and followed to the interface along any field there.", "check_against_measurements": {"summary": "The valence offsets were compared with published measurements on 103 pairs, whatever face was measured, and the conduction offsets on 40, many of them derived from measured gaps. They were 0.91 and 0.93 eV off (root mean square). Half of the valence offsets were within 0.38 eV, but 19 missed by over 1 eV, and the worst by 3.9 eV. Sorted afterwards, those with a face that is said to be made neutral by a partly filled plane, or with a warning of a field, did no better than predicting no change, and those with a gap of over 6 eV were about 1.2 eV off. The work and the dipole are unchecked. About a fifth of the library was added after this comparison: most of its magnets, ordered alloys and semimetals, every crystal of over 24 atoms, and those with Pr, Nd or a noble gas.", "properties": {"valence offset": {"bar": "missed, with a mean error in a change of 0.92 eV, against a bar of 0.35 and 1.76 for predicting no change", "least_change_taken_as_resolved": "0.95 eV"}, "conduction offset": {"bar": "missed, with a mean error in a change of 0.70 eV, against a bar of 0.35 and 1.42 for predicting no change", "least_change_taken_as_resolved": "0.95 eV"}}}, "known_limit": "Our DFT code often warns that a k-mesh, which is shifted off Γ, lacks the crystal's symmetry. For 107 bulk crystals with that warning, the HSE06 gaps were within 0.1 eV of VASP's. Its effect on the slabs is untested.", "warnings": ["Nothing tests how far the two crystals would react in time, or whether this interface could be grown. Other faces, endings or oxygen contents can give very different values."], "caution": "Some of these results are doubtful; see the notes after them.", "substrate": {"formula": "CuScS2", "space_group": "P3m1", "lattice_lengths_A": [3.725, 3.725, 5.982], "face": "(11-20)", "cells_in_the_ending": 1, "outer_planes_before_relaxing": "CuScS₂, CuScS₂ at 1.9 Å", "on_the_relaxed_bare_face": "each element's outermost atom lies at a depth of 0.0 Å for S, 0.4 Å for Sc and 0.6 Å for Cu", "hse06_gap_eV": 1.85, "r2scan_rvv10_gap_without_spin_orbit_coupling_eV": 1.05, "spin_orbit_coupling_included": true, "bare_ionisation_energy_eV": 5.45, "bare_electron_affinity_eV": 3.61}, "film": {"formula": "InP", "space_group": "F-43m", "lattice_lengths_A": [5.886, 5.886, 5.886], "face": "(110)", "cells_in_the_ending": 1, "outer_planes_before_relaxing": "InP, InP at 2.1 Å", "on_the_relaxed_bare_face": "each element's outermost atom lies at a depth of 0.0 Å for P and 0.6 Å for In", "note": "The lattice lengths are the unstrained crystal's, and the bare levels the strained film's.", "hse06_gap_eV": 1.38, "r2scan_rvv10_gap_without_spin_orbit_coupling_eV": 1.06, "spin_orbit_coupling_included": true, "bare_ionisation_energy_eV": 5.67, "bare_electron_affinity_eV": 4.29}, "fit": "3 cells of InP(110) on 2 of CuScS₂(11-20), with [001] along [0001], in 77.2 Å² and 162 atoms; the film is strained by +3.3% and +1.6% in the plane and −1.4% along its normal", "values": {"valence_offset_eV": -0.3, "conduction_offset_eV": -0.77, "work_of_separation_J_per_m2": 0.66, "shortest_distance_across_A": 2.24, "interface_dipole_eV": -0.08, "alignment": "staggered (type II), with the lower conduction edge in InP and the higher valence edge in CuScS₂"}, "standard_errors": {}, "definitions": {"valence_offset_eV": "The film's valence edge less the substrate's.", "conduction_offset_eV": "The film's conduction edge less the substrate's.", "work_of_separation_J_per_m2": "The energy to part the interface into two relaxed slabs, with the film still strained.", "shortest_distance_across_A": "The shortest distance between an atom of the substrate and one of the film.", "interface_dipole_eV": "How far joining raises the film's levels against the substrate's, from where a common vacuum level puts them."}, "search": ["the learned potential PET-MAD, with D3's dispersion, relaxed 32 placings, and has a work of separation of 0.70 J/m² for this one", "CuScS₂ ends, before relaxing and in one cell of its face, in CuScS₂, CuScS₂ at 1.9 Å", "InP ends, before relaxing and in one cell of its face, in InP, InP at 2.1 Å"], "other_endings": [], "bonding": "shortest distance across 2.24 Å (P–Cu, the film's atom first); contacts within 1.17 times their covalent radii and 0.7 Å of both atoms' shortest: P–Cu 2.6 per nm² at 2.24–2.31 Å, In–S 2.6 per nm² at 2.60–2.62 Å, P–Sc 2.6 per nm² at 2.67–2.85 Å, In–Sc 1.3 per nm² at 3.28 Å", "structure": {"cell_A": [[5.982, 0.0, 0.0], [0.0, 12.903, 0.0], [0.0, 0.0, 57.6]], "symbols": "Cu Sc S S Cu Sc S S Cu Sc S S Cu Sc S S Cu Sc S S Cu Sc S S Cu Sc S S Cu Sc S S Cu Sc S S Cu Sc S S Cu Sc S S Cu Sc S S Cu Sc S S Cu Sc S S Cu Sc S S Cu Sc S S Cu Sc S S Cu Sc S S Cu Sc S S Cu Sc S S Cu Sc S S Cu Sc S S Cu Sc S S Cu Sc S S In P In P In P In P In P In P In P In P In P In P In P In P In P In P In P In P In P In P In P In P In P In P In P In P In P In P In P In P In P In P In P In P In P", "substrate_atoms": 96, "positions_from_the_learned_potential_A": [[0.23, 3.69, 7.6], [3.54, 1.04, 7.39], [2.24, 3.06, 6.94], [4.95, 5.47, 7.01], [5.87, 12.84, 8.89], [3.5, 4.26, 8.77], [2.14, 12.85, 9.03], [5.12, 2.17, 8.94], [5.95, 3.25, 10.83], [3.54, 1.07, 10.87], [2.21, 3.23, 10.79], [5.05, 5.38, 10.82], [5.91, 0.0, 12.67], [3.53, 4.3, 12.67], [2.18, 0.0, 12.67], [5.08, 2.15, 12.67], [5.91, 3.23, 14.53], [3.53, 1.08, 14.53], [2.18, 3.23, 14.53], [5.08, 5.38, 14.53], [5.91, 0.0, 16.39], [3.53, 4.3, 16.39], [2.18, 0.0, 16.39], [5.08, 2.15, 16.39], [5.91, 3.23, 18.25], [3.53, 1.08, 18.25], [2.18, 3.23, 18.25], [5.08, 5.38, 18.25], [5.91, 0.0, 20.12], [3.53, 4.3, 20.12], [2.18, 0.0, 20.12], [5.08, 2.15, 20.12], [5.91, 3.23, 21.98], [3.53, 1.08, 21.98], [2.18, 3.23, 21.98], [5.08, 5.38, 21.98], [5.94, 12.89, 23.85], [3.54, 4.27, 23.81], [2.21, 0.02, 23.9], [5.06, 2.12, 23.82], [5.95, 3.27, 25.59], [3.52, 1.04, 25.86], [2.21, 3.23, 25.75], [5.16, 5.43, 25.65], [0.34, 0.76, 28.46], [3.74, 4.41, 27.34], [2.24, 12.63, 27.9], [5.04, 2.3, 27.41], [0.23, 10.14, 7.6], [3.54, 7.5, 7.39], [2.24, 9.51, 6.94], [4.95, 11.92, 7.01], [5.87, 6.39, 8.89], [3.5, 10.71, 8.77], [2.14, 6.4, 9.03], [5.12, 8.62, 8.94], [5.95, 9.7, 10.83], [3.54, 7.52, 10.87], [2.21, 9.68, 10.79], [5.05, 11.83, 10.82], [5.91, 6.45, 12.67], [3.53, 10.75, 12.67], [2.18, 6.45, 12.67], [5.08, 8.6, 12.67], [5.91, 9.68, 14.53], [3.53, 7.53, 14.53], [2.18, 9.68, 14.53], [5.08, 11.83, 14.53], [5.91, 6.45, 16.39], [3.53, 10.75, 16.39], [2.18, 6.45, 16.39], [5.08, 8.6, 16.39], [5.91, 9.68, 18.25], [3.53, 7.53, 18.25], [2.18, 9.68, 18.25], [5.08, 11.83, 18.25], [5.91, 6.45, 20.12], [3.53, 10.75, 20.12], [2.18, 6.45, 20.12], [5.08, 8.6, 20.12], [5.91, 9.68, 21.98], [3.53, 7.53, 21.98], [2.18, 9.68, 21.98], [5.08, 11.83, 21.98], [5.95, 6.5, 23.78], [3.55, 10.77, 23.84], [2.2, 6.42, 23.83], [5.07, 8.61, 23.79], [0.0, 9.69, 25.61], [3.53, 7.54, 25.7], [2.25, 9.68, 25.74], [5.11, 11.84, 25.73], [5.93, 6.27, 27.82], [3.86, 10.54, 27.44], [2.21, 6.46, 27.73], [5.18, 8.44, 27.32], [3.6, 7.58, 50.03], [4.8, 9.73, 50.66], [0.21, 9.73, 48.5], [1.65, 7.58, 48.42], [3.2, 7.58, 46.34], [4.67, 9.73, 46.4], [0.2, 9.72, 44.33], [1.65, 7.57, 44.33], [3.19, 7.57, 42.28], [4.64, 9.72, 42.27], [0.2, 9.72, 40.22], [1.65, 7.57, 40.22], [3.19, 7.57, 38.17], [4.64, 9.72, 38.17], [0.2, 9.72, 36.12], [1.65, 7.57, 36.12], [3.14, 7.58, 34.01], [4.66, 9.69, 34.04], [0.07, 9.73, 31.88], [1.61, 7.6, 31.89], [3.23, 7.52, 29.88], [4.35, 9.92, 29.96], [3.6, 11.88, 50.03], [4.8, 1.12, 50.66], [0.21, 1.13, 48.5], [1.65, 11.88, 48.42], [3.2, 11.88, 46.34], [4.67, 1.12, 46.4], [0.2, 1.12, 44.33], [1.65, 11.87, 44.33], [3.19, 11.87, 42.28], [4.64, 1.12, 42.27], [0.2, 1.12, 40.22], [1.65, 11.87, 40.22], [3.19, 11.87, 38.17], [4.64, 1.12, 38.17], [0.2, 1.12, 36.12], [1.65, 11.87, 36.12], [3.22, 11.82, 34.12], [4.58, 1.15, 34.17], [0.31, 1.14, 32.31], [1.55, 11.86, 32.18], [3.14, 12.14, 30.29], [4.95, 1.0, 30.23], [3.6, 3.28, 50.03], [4.8, 5.43, 50.66], [0.21, 5.43, 48.5], [1.65, 3.28, 48.42], [3.2, 3.28, 46.34], [4.67, 5.43, 46.4], [0.2, 5.42, 44.33], [1.65, 3.27, 44.33], [3.19, 3.27, 42.28], [4.64, 5.42, 42.27], [0.2, 5.42, 40.22], [1.65, 3.27, 40.22], [3.19, 3.27, 38.17], [4.64, 5.42, 38.17], [0.2, 5.42, 36.12], [1.65, 3.27, 36.12], [3.23, 3.34, 34.13], [4.69, 5.46, 33.99], [0.27, 5.43, 31.91], [1.75, 3.29, 32.01], [3.72, 3.18, 30.4], [4.84, 5.45, 29.72]], "relaxed_positions_A": [[0.23, 3.69, 7.6], [3.54, 1.04, 7.39], [2.24, 3.06, 6.94], [4.95, 5.47, 7.01], [5.87, 12.84, 8.89], [3.5, 4.26, 8.77], [2.14, 12.85, 9.03], [5.12, 2.17, 8.94], [5.95, 3.25, 10.83], [3.54, 1.07, 10.87], [2.21, 3.23, 10.79], [5.05, 5.38, 10.82], [5.91, 0.0, 12.67], [3.53, 4.3, 12.67], [2.18, 0.0, 12.67], [5.08, 2.15, 12.67], [5.91, 3.23, 14.53], [3.53, 1.08, 14.53], [2.18, 3.23, 14.53], [5.08, 5.38, 14.53], [5.91, 0.0, 16.39], [3.53, 4.3, 16.39], [2.18, 0.0, 16.39], [5.08, 2.15, 16.39], [5.91, 3.23, 18.25], [3.53, 1.08, 18.25], [2.18, 3.23, 18.25], [5.08, 5.38, 18.25], [5.91, 0.0, 20.12], [3.53, 4.3, 20.12], [2.18, 0.0, 20.12], [5.08, 2.15, 20.12], [5.91, 3.23, 21.98], [3.53, 1.08, 21.98], [2.18, 3.23, 21.98], [5.08, 5.38, 21.98], [5.94, 12.89, 23.86], [3.56, 4.28, 23.8], [2.21, 0.01, 23.9], [5.06, 2.12, 23.82], [5.94, 3.3, 25.59], [3.54, 1.05, 25.85], [2.2, 3.23, 25.74], [5.16, 5.44, 25.66], [0.34, 0.73, 28.48], [3.71, 4.4, 27.32], [2.25, 12.63, 27.9], [5.06, 2.32, 27.42], [0.23, 10.14, 7.6], [3.54, 7.5, 7.39], [2.24, 9.51, 6.94], [4.95, 11.92, 7.01], [5.87, 6.39, 8.89], [3.5, 10.71, 8.77], [2.14, 6.4, 9.03], [5.12, 8.62, 8.94], [5.95, 9.7, 10.83], [3.54, 7.52, 10.87], [2.21, 9.68, 10.79], [5.05, 11.83, 10.82], [5.91, 6.45, 12.67], [3.53, 10.75, 12.67], [2.18, 6.45, 12.67], [5.08, 8.6, 12.67], [5.91, 9.68, 14.53], [3.53, 7.53, 14.53], [2.18, 9.68, 14.53], [5.08, 11.83, 14.53], [5.91, 6.45, 16.39], [3.53, 10.75, 16.39], [2.18, 6.45, 16.39], [5.08, 8.6, 16.39], [5.91, 9.68, 18.25], [3.53, 7.53, 18.25], [2.18, 9.68, 18.25], [5.08, 11.83, 18.25], [5.91, 6.45, 20.12], [3.53, 10.75, 20.12], [2.18, 6.45, 20.12], [5.08, 8.6, 20.12], [5.91, 9.68, 21.98], [3.53, 7.53, 21.98], [2.18, 9.68, 21.98], [5.08, 11.83, 21.98], [5.94, 6.49, 23.78], [3.56, 10.77, 23.83], [2.2, 6.42, 23.83], [5.08, 8.61, 23.79], [0.01, 9.7, 25.62], [3.54, 7.55, 25.7], [2.24, 9.69, 25.74], [5.12, 11.84, 25.74], [5.93, 6.28, 27.84], [3.85, 10.55, 27.43], [2.21, 6.47, 27.73], [5.18, 8.44, 27.31], [3.6, 7.59, 50.05], [4.8, 9.74, 50.68], [0.21, 9.74, 48.52], [1.65, 7.59, 48.44], [3.2, 7.59, 46.37], [4.67, 9.74, 46.42], [0.19, 9.73, 44.35], [1.65, 7.58, 44.35], [3.18, 7.58, 42.3], [4.64, 9.73, 42.3], [0.19, 9.73, 40.25], [1.65, 7.58, 40.24], [3.18, 7.58, 38.19], [4.64, 9.73, 38.19], [0.19, 9.73, 36.14], [1.65, 7.58, 36.14], [3.13, 7.58, 34.02], [4.66, 9.68, 34.06], [0.06, 9.74, 31.88], [1.6, 7.6, 31.9], [3.23, 7.51, 29.88], [4.33, 9.9, 29.98], [3.6, 11.89, 50.05], [4.8, 1.13, 50.68], [0.21, 1.14, 48.52], [1.65, 11.89, 48.44], [3.2, 11.89, 46.37], [4.67, 1.13, 46.42], [0.19, 1.13, 44.35], [1.65, 11.88, 44.35], [3.18, 11.88, 42.3], [4.64, 1.13, 42.3], [0.19, 1.13, 40.25], [1.65, 11.88, 40.24], [3.18, 11.88, 38.19], [4.64, 1.13, 38.19], [0.19, 1.13, 36.14], [1.65, 11.88, 36.14], [3.22, 11.81, 34.13], [4.57, 1.15, 34.2], [0.3, 1.15, 32.33], [1.54, 11.86, 32.21], [3.14, 12.12, 30.31], [4.96, 0.95, 30.24], [3.6, 3.29, 50.05], [4.8, 5.44, 50.68], [0.21, 5.44, 48.52], [1.65, 3.28, 48.44], [3.2, 3.29, 46.37], [4.67, 5.43, 46.42], [0.19, 5.43, 44.35], [1.65, 3.28, 44.35], [3.18, 3.28, 42.3], [4.64, 5.43, 42.3], [0.19, 5.43, 40.25], [1.65, 3.28, 40.24], [3.18, 3.28, 38.19], [4.64, 5.43, 38.19], [0.19, 5.43, 36.14], [1.65, 3.28, 36.14], [3.22, 3.35, 34.13], [4.69, 5.46, 34.01], [0.26, 5.42, 31.91], [1.76, 3.28, 32.0], [3.74, 3.15, 30.35], [4.84, 5.47, 29.71]], "largest_force_eV_per_A": 0.042}, "notes_on_the_results": {"warnings": ["The joined cell has rearranged, moving an atom of Cu in CuScS₂ by 1.2 Å, and another search could end elsewhere."]}, "run_times": ["structure search with the learned potential PET-MAD and D3 (162 atoms): 294 s on 16 vCPUs (AMD EPYC).", "r²SCAN+rVV10 potentials and edges of a bulk crystal in our DFT code, 2 runs (2 to 4 atoms): 6 to 13 s each on 16 vCPUs (AMD EPYC, Intel Xeon).", "HSE06 band edges of a bulk crystal in our DFT code, 2 runs (2 to 4 atoms): 11 to 19 s each on 16 vCPUs (Intel Xeon).", "r²SCAN+rVV10 relaxation of a slab in our DFT code, 3 runs (66 to 162 atoms): 108 to 785 s each on 16 vCPUs (Intel Xeon).", "r²SCAN+rVV10 single point of a slab in our DFT code, 3 runs (66 to 162 atoms): 38 to 200 s each on 16 vCPUs (Intel Xeon)."]}